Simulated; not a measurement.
{"material": "Pm-3m ThTe(110) on Ia-3 Pr₂O₃(110)", "family": "metals on semiconductors and insulators", "design": {"substrate": "Pr2O3 Ia-3", "film": "ThTe", "fit": 1}, "method": "One abrupt interface between two stoichiometric slabs in vacuum, at 0 K, with the film strained to the substrate. Indices are on the axes of each space group's standard setting. Each crystal was relaxed beforehand in r²SCAN+rVV10 in VASP. The learned potential PET-MAD ranked its faces and endings, and with D3 chose the arrangement, and but for magnetic metals and some other magnets set the film's thinning and inner displacements and each slab's far face, which DFT holds as they are. r²SCAN+rVV10 in our DFT code (PAW, 480 eV, dipole correction) relaxed up to 6 Å on each side of the interface, and the same atoms of each slab alone, for up to three pairs of endings. The values are those of the pair with the highest work of separation less the cost of its two cuts, which is the potential's less what the bare slabs gain in DFT. Band edges are those of the unstrained bulk crystals in HSE06, plus any spin–orbit shift from r²SCAN in VASP, lined up by the atoms' potentials in each slab's middle, and followed to the interface along any field there.", "check_against_measurements": {"summary": "The barriers were compared with published measurements on 249 pairs, whatever face was measured and with a pair's two barriers related by its measured gap, and were 0.45 eV off for electrons and 0.53 for holes (root mean square), with the largest misses on wide gaps. Their differences between two substrates under one metal beat predicting none, though for electrons only narrowly without the gaps of over 5 eV, but those between two metals on one substrate didn't: they were 0.44 eV off against 0.38, though 70% of those measured at 0.2 eV or more had the right sign. The works were compared with those of 62 pairs, mostly from liquid drops on ceramics or glass and then raised by 28% (the median by which the solid metals' calculated surface energies exceed their liquids' measured surface tensions), and were 0.76 J/m² too high on average, most of all on nitrides, SiC and diamond, and their differences were worse than predicting none (1.04 against 0.54 J/m²). The dipole is unchecked. Where two metals' barriers were calculated to differ by 0.65 eV or more, the measured difference was typically a third of that, so a ranking of metals is the calculation's, and may not hold in real contacts. The 25 electron barriers that were calculated at 0.6 eV or less, with 1.5 eV or more for holes, were 0.5 eV too low on average. About a fifth of the library was added after this comparison: most of its magnets, ordered alloys and semimetals, every crystal of over 24 atoms, and those with Pr, Nd or a noble gas. Eleven electron barriers with those metals, seven of them Cr's, were then 0.77 eV off, or 0.43 without Cr on BN, which was 2.2 eV too low. Three more were stopped unfinished.", "properties": {"electron barrier": {"bar": "missed, with an error in a change of substrate of 0.63 eV, against a bar of 0.40 and 1.31 for predicting no change", "least_change_taken_as_resolved": "0.65 eV"}, "hole barrier": {"bar": "missed, with an error in a change of substrate of 0.80 eV, against a bar of 0.40 and 1.71 for predicting no change", "least_change_taken_as_resolved": "0.8 eV"}}, "failed": {"a barrier's change between two metals on one substrate": "an error of 0.44 eV, against a bar of 0.40 and 0.38 for predicting no change", "work of separation": "an error in a change of 1.04 J/m², against a bar of 0.45 and 0.54 for predicting no change"}}, "known_limit": "Against measurements of liquid metals on crystals with a gap, this method's works of separation did worse than predicting no change. They are those of ideal, clean faces, and can be many times the measured ones, above all on diamond, SiC and nitrides.", "warnings": ["The 4f electrons of Pr are held in the core, as for a trivalent atom, by pslibrary's PAW files with an added f projector that was set by agreement with VASP.", "Only those faces of Pr₂O₃ that have small cells were tried, so it may have one of lower energy.", "In real Pr₂O₃, 4f levels can lie inside this gap, which may then be narrower by over 1 eV, with a higher valence edge, and neither code has them.", "Nothing tests how far the two crystals would react in time, or whether this interface could be grown. Other faces, endings or oxygen contents can give very different values."], "substrate": {"formula": "Pr2O3", "space_group": "Ia-3", "lattice_lengths_A": [11.216, 11.216, 11.216], "face": "(110)", "cells_in_the_ending": 1, "outer_planes_before_relaxing": "Pr₃O₃, PrO₃ at 0.4 Å, PrO₃ at 2.0 Å, Pr₃O₂ at 2.3 Å", "on_the_relaxed_bare_face": "each element's outermost atom lies at a depth of 0.0 Å for Pr and 0.0 Å for O", "hse06_gap_eV": 5.04, "r2scan_rvv10_gap_without_spin_orbit_coupling_eV": 4.01, "spin_orbit_coupling_included": true, "bare_ionisation_energy_eV": 5.37, "bare_electron_affinity_eV": 0.33}, "film": {"formula": "ThTe", "space_group": "Pm-3m", "lattice_lengths_A": [3.852, 3.852, 3.852], "face": "(110)", "cells_in_the_ending": 1, "outer_planes_before_relaxing": "ThTe, ThTe at 2.7 Å", "on_the_relaxed_bare_face": "each element's outermost atom lies at a depth of 0.0 Å for Te and 0.3 Å for Th", "note": "The lattice lengths are the unstrained crystal's, and the bare levels the strained film's.", "bare_work_function_eV": 2.63}, "fit": "4 cells of ThTe(110) on 1 of Pr₂O₃(110), with [1-1-2] along [1-1-1], in 89.0 Å² and 140 atoms; the film is strained by +2.9% and +2.9% in the plane and −2.7% along its normal", "values": {"electron_barrier_eV": 0.99, "hole_barrier_eV": 4.06, "work_of_separation_J_per_m2": 1.99, "shortest_distance_across_A": 2.17, "interface_dipole_eV": 1.31}, "standard_errors": {}, "definitions": {"electron_barrier_eV": "The substrate's conduction edge less the Fermi level.", "hole_barrier_eV": "The Fermi level less the substrate's valence edge.", "work_of_separation_J_per_m2": "The energy to part the interface into two relaxed slabs, with the film still strained.", "shortest_distance_across_A": "The shortest distance between an atom of the substrate and one of the film.", "interface_dipole_eV": "How far joining raises the film's levels against the substrate's, from where a common vacuum level puts them."}, "search": ["the learned potential PET-MAD, with D3's dispersion, relaxed 32 placings of 2 pairs of endings, and has a work of separation of 1.59 J/m² for this one", "Pr₂O₃ ends, before relaxing and in one cell of its face, in Pr₃O₃, PrO₃ at 0.4 Å, PrO₃ at 2.0 Å, Pr₃O₂ at 2.3 Å", "ThTe ends, before relaxing and in one cell of its face, in ThTe, ThTe at 2.7 Å", "the potential has no spin, and was given La in place of Pr"], "other_endings": ["in the same DFT with Pr₂O₃ ending in PrO₃, Pr₃O₂ at 0.4 Å, O at 0.6 Å, Pr₃O₃ at 2.2 Å, which ranks 0.23 J/m² behind: electron barrier 0.72 eV, hole barrier 4.33 eV, dipole +1.39 eV and work of separation 1.76 J/m², with a bare ionisation energy of 5.57 eV for Pr₂O₃ and Th–O nearest across (its joined cell's furthest atom, of O, moved 0.45 Å; less sure, for a field in a slab)"], "bonding": "shortest distance across 2.17 Å (Th–O, the film's atom first); contacts within 1.17 times their covalent radii and 0.7 Å of both atoms' shortest: Th–O 6.7 per nm² at 2.17–2.22 Å, Te–Pr 4.5 per nm² at 3.06–3.14 Å", "structure": {"cell_A": [[9.713, 0.0, 0.0], [-3.238, 9.158, 0.0], [0.0, 0.0, 44.8]], "symbols": "O Pr O O Pr Pr O O Pr O Pr O O O Pr Pr O O O Pr O Pr O O Pr Pr O O Pr O Pr O O O Pr Pr O O O Pr O Pr O O Pr Pr O O Pr O Pr O O O Pr Pr O O O Pr O Pr O O Pr Pr O O Pr O Pr O O O Pr Pr O O O Pr O Pr O O Pr Pr O O Pr O Pr O O O Pr Pr O O O Pr Th Te Th Te Th Te Th Te Th Te Th Te Th Te Th Te Th Te Th Te Th Te Th Te Th Te Th Te Th Te Th Te Th Te Th Te Th Te Th Te", "substrate_atoms": 100, "positions_from_the_learned_potential_A": [[0.87, 4.52, 6.62], [4.69, 0.28, 6.66], [4.08, 2.52, 6.68], [7.06, 6.36, 6.81], [1.65, 2.37, 6.9], [4.91, 6.93, 6.88], [2.63, 7.42, 6.88], [-0.67, 2.06, 7.14], [-1.38, 4.42, 7.06], [2.56, 0.04, 7.22], [1.79, 5.71, 8.41], [5.58, 8.24, 8.59], [5.57, 0.91, 8.67], [4.28, 5.61, 8.61], [4.7, 3.24, 8.81], [-1.76, 7.76, 8.72], [7.06, 3.58, 8.91], [2.22, 3.32, 8.94], [-0.55, 5.71, 8.9], [7.96, 1.3, 9.03], [-0.78, 9.09, 10.51], [4.68, 6.99, 10.6], [2.2, 6.82, 10.57], [-0.52, 2.43, 10.75], [-1.59, 4.59, 10.81], [4.86, 0.02, 10.83], [7.03, 6.74, 10.86], [4.28, 2.36, 11.03], [1.81, 2.18, 11.03], [7.28, 0.05, 11.11], [-1.42, 7.88, 12.59], [7.01, 3.42, 12.66], [4.28, 5.89, 12.68], [-0.53, 5.57, 12.76], [1.81, 6.0, 12.83], [8.29, 1.42, 12.83], [2.19, 3.65, 12.9], [0.89, 8.29, 12.98], [0.89, 0.88, 12.99], [4.66, 3.57, 13.07], [4.12, 9.15, 14.5], [7.9, 4.72, 14.57], [-2.46, 7.11, 14.59], [4.01, 1.98, 14.71], [4.86, 6.87, 14.81], [1.62, 2.29, 14.81], [-0.78, 2.6, 14.91], [2.46, 6.63, 15.03], [1.81, 9.02, 15.05], [5.59, 4.59, 15.13], [8.29, 1.01, 16.56], [2.35, 3.7, 16.63], [-0.89, 5.45, 16.64], [1.05, 0.93, 16.73], [-1.81, 7.74, 16.79], [4.66, 3.16, 16.79], [0.53, 8.17, 16.86], [5.43, 7.85, 16.94], [5.94, 1.16, 16.96], [1.42, 5.86, 17.03], [5.7, 4.51, 18.46], [1.42, 2.43, 18.54], [8.67, 2.24, 18.56], [2.71, 7.0, 18.68], [4.86, 0.0, 18.78], [-1.62, 4.58, 18.78], [3.77, 2.15, 18.87], [-2.19, 6.92, 18.99], [5.05, 6.73, 19.01], [0.78, 4.65, 19.09], [5.0, 3.3, 20.56], [0.62, 8.0, 20.72], [1.04, 1.34, 20.73], [5.89, 1.02, 20.77], [8.26, 1.38, 20.72], [1.79, 5.94, 20.78], [5.46, 8.19, 20.91], [7.35, 3.71, 20.95], [4.12, 5.48, 20.99], [-1.76, 8.17, 20.94], [0.87, 4.57, 22.62], [4.74, 0.1, 22.61], [4.01, 2.49, 22.67], [7.29, 6.65, 22.73], [1.6, 2.25, 22.92], [4.86, 6.84, 22.8], [2.47, 7.12, 22.92], [8.89, 2.08, 22.93], [-1.47, 4.45, 22.98], [-0.81, 9.14, 23.03], [1.75, 5.64, 24.59], [5.59, 8.1, 24.93], [5.52, 0.98, 25.17], [4.2, 5.66, 24.97], [4.76, 3.28, 24.74], [-1.75, 7.84, 24.66], [7.22, 3.54, 25.02], [2.36, 3.35, 25.16], [-0.68, 5.73, 25.04], [7.92, 1.17, 24.78], [1.71, 2.49, 37.85], [1.71, 5.92, 38.18], [3.34, 4.77, 35.45], [0.09, 3.62, 35.39], [1.72, 2.48, 32.8], [1.72, 5.91, 32.8], [3.29, 4.78, 30.26], [0.09, 3.65, 30.06], [1.75, 2.54, 27.2], [1.74, 5.98, 27.7], [4.95, 0.2, 37.85], [4.95, 3.63, 38.18], [6.57, 2.48, 35.45], [3.33, 1.33, 35.39], [4.95, 0.19, 32.8], [4.95, 3.62, 32.8], [6.57, 2.44, 30.27], [3.33, 1.36, 30.11], [5.01, 0.29, 27.29], [4.98, 3.64, 27.8], [-1.53, 4.77, 37.85], [-1.52, 8.21, 38.18], [0.1, 7.06, 35.45], [6.57, 5.91, 35.39], [-1.52, 4.77, 32.8], [-1.52, 8.2, 32.8], [0.1, 7.07, 30.24], [6.58, 5.95, 30.04], [-1.56, 4.62, 26.79], [-1.43, 8.3, 27.69], [4.95, 7.06, 37.85], [8.19, 1.34, 38.18], [0.1, 0.19, 35.45], [3.33, 8.2, 35.39], [4.95, 7.06, 32.8], [8.19, 1.33, 32.8], [0.13, 0.15, 30.26], [3.31, 8.21, 30.12], [4.91, 6.88, 26.72], [8.22, 1.3, 27.79]], "relaxed_positions_A": [[0.87, 4.52, 6.62], [4.69, 0.28, 6.66], [4.08, 2.52, 6.68], [7.06, 6.36, 6.81], [1.65, 2.37, 6.9], [4.91, 6.93, 6.88], [2.63, 7.42, 6.88], [-0.67, 2.06, 7.14], [-1.38, 4.42, 7.06], [2.56, 0.04, 7.22], [1.79, 5.71, 8.41], [5.58, 8.24, 8.59], [5.57, 0.91, 8.67], [4.28, 5.61, 8.61], [4.7, 3.24, 8.81], [-1.76, 7.76, 8.72], [7.06, 3.58, 8.91], [2.22, 3.32, 8.94], [-0.55, 5.71, 8.9], [7.96, 1.3, 9.03], [-0.78, 9.09, 10.51], [4.68, 6.99, 10.6], [2.2, 6.82, 10.57], [-0.52, 2.43, 10.75], [-1.59, 4.59, 10.81], [4.86, 0.02, 10.83], [7.03, 6.74, 10.86], [4.28, 2.36, 11.03], [1.81, 2.18, 11.03], [7.28, 0.05, 11.11], [-1.42, 7.88, 12.59], [7.01, 3.42, 12.66], [4.28, 5.89, 12.68], [-0.53, 5.57, 12.76], [1.81, 6.0, 12.83], [8.29, 1.42, 12.83], [2.19, 3.65, 12.9], [0.89, 8.29, 12.98], [0.89, 0.88, 12.99], [4.66, 3.57, 13.07], [4.12, 9.15, 14.5], [7.9, 4.72, 14.57], [-2.46, 7.11, 14.59], [4.01, 1.98, 14.71], [4.86, 6.87, 14.81], [1.62, 2.29, 14.81], [-0.78, 2.6, 14.91], [2.46, 6.63, 15.03], [1.81, 9.02, 15.05], [5.59, 4.59, 15.13], [8.29, 1.01, 16.56], [2.35, 3.7, 16.63], [-0.89, 5.45, 16.64], [1.05, 0.93, 16.73], [-1.81, 7.74, 16.79], [4.66, 3.16, 16.79], [0.53, 8.17, 16.86], [5.43, 7.85, 16.94], [5.94, 1.16, 16.96], [1.42, 5.86, 17.03], [5.7, 4.51, 18.46], [1.42, 2.43, 18.54], [8.67, 2.24, 18.56], [2.71, 7.0, 18.68], [4.86, 0.0, 18.78], [-1.62, 4.58, 18.78], [3.77, 2.15, 18.87], [-2.19, 6.92, 18.99], [5.05, 6.73, 19.01], [0.78, 4.65, 19.09], [5.04, 3.31, 20.55], [0.59, 8.02, 20.64], [1.05, 1.36, 20.65], [5.92, 1.01, 20.68], [8.27, 1.38, 20.74], [1.81, 5.99, 20.77], [5.47, 8.2, 20.81], [7.37, 3.73, 20.89], [4.1, 5.48, 20.93], [-1.78, 8.2, 20.94], [0.85, 4.61, 22.55], [4.75, 0.12, 22.56], [4.03, 2.5, 22.59], [7.33, 6.69, 22.66], [1.61, 2.28, 22.84], [4.86, 6.87, 22.77], [2.46, 7.12, 22.83], [8.93, 2.12, 22.86], [-1.49, 4.46, 22.95], [-0.83, 9.2, 22.96], [1.71, 5.68, 24.5], [5.63, 8.04, 24.89], [5.52, 1.01, 25.05], [4.13, 5.72, 24.92], [4.77, 3.34, 24.62], [-1.68, 7.87, 24.6], [7.26, 3.5, 24.95], [2.33, 3.34, 25.05], [-0.73, 5.69, 25.0], [7.98, 1.14, 24.66], [1.64, 2.39, 37.84], [1.64, 5.83, 38.17], [3.27, 4.68, 35.44], [0.02, 3.53, 35.38], [1.65, 2.38, 32.79], [1.65, 5.82, 32.79], [3.25, 4.68, 30.16], [0.06, 3.53, 30.12], [1.69, 2.47, 26.94], [1.65, 5.87, 27.64], [4.88, 0.1, 37.84], [4.88, 3.54, 38.17], [6.5, 2.39, 35.44], [3.26, 1.24, 35.38], [4.89, 0.09, 32.79], [4.89, 3.53, 32.79], [6.49, 2.35, 30.17], [3.28, 1.24, 30.09], [4.94, 0.2, 26.98], [4.93, 3.59, 27.71], [-1.59, 4.68, 37.84], [-1.59, 8.12, 38.17], [0.03, 6.97, 35.44], [6.5, 5.82, 35.38], [-1.59, 4.67, 32.79], [-1.59, 8.11, 32.79], [0.03, 6.96, 30.17], [6.52, 5.83, 30.14], [-1.58, 4.59, 26.68], [-1.56, 8.16, 27.66], [4.88, 6.97, 37.84], [8.12, 1.25, 38.17], [0.03, 0.1, 35.44], [3.26, 8.11, 35.38], [4.89, 6.96, 32.79], [8.12, 1.24, 32.79], [0.04, 0.08, 30.19], [3.24, 8.13, 30.12], [4.88, 6.88, 26.61], [8.18, 1.25, 27.71]], "largest_force_eV_per_A": 0.077}, "run_times": ["structure search with the learned potential PET-MAD and D3 (140 atoms): 330 s on 16 vCPUs (AMD EPYC).", "r²SCAN+rVV10 potentials and edges of a bulk crystal in our DFT code (40 atoms): 12 s on 16 vCPUs (AMD EPYC).", "HSE06 band edges of a bulk crystal in our DFT code (40 atoms): 119 s on 60 vCPUs (AMD EPYC).", "r²SCAN+rVV10 relaxation of a slab in our DFT code, 2 runs (140 atoms): 2,539 to 3,077 s each on 16 vCPUs (AMD EPYC).", "r²SCAN+rVV10 single point of a slab in our DFT code, 4 runs (40 to 140 atoms): 39 to 665 s each on 16 vCPUs (AMD EPYC, Intel Xeon).", "r²SCAN+rVV10 relaxation of a slab in our DFT code, 3 runs (40 to 100 atoms): 51 to 233 s each on 16 vCPUs (AMD EPYC).", "r²SCAN+rVV10 single point of a slab in our DFT code (140 atoms): 4,505 s on 16 vCPUs (AMD EPYC)."]}